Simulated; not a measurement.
{"formula": "SnCO3", "space_group": "Pnma", "property": "lattice thermal conductivity", "of": {"temperature_K": 300}, "method": {"name": "harmonic phonons by finite displacements in r²SCAN+rVV10", "program": "Our DFT code for the forces and phonopy 4.13 for the interpolation, with our own scripts for the force constants and sums", "known_error": "In our tests of r²SCAN, 11 of 136 crystals with a measured structure had an imaginary mode, and in 7 crystals whose lowest mode was at 20i to 73i cm⁻¹, VASP's lay within 9 cm⁻¹ of it."}, "notes": ["The values leave out spin–orbit coupling.", "The remaining notes are on the crystal's structure and ground state.", "The gap in r²SCAN+rVV10 is typically 20 to 30% too narrow, by our tests."], "caution": "The crystal's structure or ground state is in some doubt; see the notes after the results.", "values": {"conductivity_W_per_m_K": null}, "structure": {"cell": {"a": 5.903, "b": 5.136, "c": 9.011}, "sites": [["Sn", "4c", 0.2492, 0.25, 0.0744], ["C", "4c", 0.3915, 0.25, 0.6705], ["O", "4c", 0.3975, 0.25, 0.5255], ["O", "8d", 0.116, 0.5322, 0.2392]], "relaxed_in": "r²SCAN+rVV10", "starting_structure": "a guess, made by putting other elements into another crystal's structure, and relaxing or resizing it with learned potentials"}, "ground_state": {"method": "r²SCAN+rVV10", "program": "our DFT code", "energy_above_hull_meV_per_atom": 174, "magnetic_order": "none"}, "notes_on_the_results": {"notes": ["No conductivity was calculated, since the Boltzmann equation needs every phonon to be real.", "There are imaginary modes at 2 of the 8 wavevectors that were calculated. The lowest calculated mode is 19i cm⁻¹ at Γ. It has 68% of its kinetic energy on Sn and 26% on O, and moves the atoms mostly along b. So the crystal would probably distort at 0 K, unless zero-point motion prevents it. Heat can make such a structure stable, which harmonic phonons can't show.", "The remaining notes are on the crystal's structure and ground state.", "Learned potentials relaxed some other structures of this formula and put them higher, and DFT didn't calculate them, so one may still be lower."]}, "run_times": {"this_property": ["Our DFT code, r²SCAN+rVV10 single point (20 atoms, 64 k-points): 23 s on 4 vCPUs (Intel Xeon).", "Our DFT code, r²SCAN+rVV10 single point, 79 runs: from 7 s (20 atoms, 64 k-points) to 49 s (40 atoms, 32 k-points) on 16 vCPUs, summing to 33 min.", "Our DFT code, r²SCAN DFPT permittivity and Born charges with their ground state (20 atoms, 36 k-points, further k-points of its own for the field's response): 17 s on 16 vCPUs (Intel Xeon).", "phonopy, phonon spectrum and thermal properties from given force constants (20 atoms): 4 s on 4 vCPUs (AMD EPYC).", "phonopy, phonon density of states from given force constants (20 atoms): 2 s on 4 vCPUs (AMD EPYC).", "Together these used 9.0 vCPU-hours."]}}